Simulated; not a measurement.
{"series": "Diffusion of B along grain boundaries of Ag (fcc)", "what_changes": "the boundary", "about": "These values are gathered from the members' own records, and the series may have further members that aren't given here. A pair of members is compared in the methods that have both. The methods disagree on it if two put it in opposite orders, each by more than any stated margin, and it's otherwise too close to tell if one is within that margin. Signs are counted likewise. A percentage is null where the mean size is within the margin. Agreement between methods doesn't show that they're right.", "quantities": [{"quantity": "activation energy in the easiest direction, in eV", "methods_and_checks": ["r²SCAN forms and saddles in the DFT code, from a learned potential's search, with the other methods as single points on those structures, scaled to their own lattices. They're at 0 K, with one defect in a small periodic cell. Each activation energy counts from the lowest state in its own cell, so a boundary that binds the mover can have a higher one than the crystal and still carry more. H, B, C, N and O were made to travel only as interstitials. This sort missed its lab check, of activation energies in metals. Differences between guests in one metal were off by 0.41 eV, or 148% of their measured size. Differences between metals' self-diffusion were off by 0.50 eV, or 54% of their measured size. Most guests' measurements are of the triple product, which includes segregation, and were compared with the route's top over the guest in the perfect crystal. The median of three of our higher-energy boundaries stood for a polycrystal. Each was taken in its easiest direction, though a real polycrystal needs the harder ones too."], "members": [{"member": "Σ11 (113)[1-10] symmetric tilt boundary", "r²SCAN": 1.01, "PBEsol": 1.19, "RPBE": 0.85}, {"member": "Σ5 (310)[001] symmetric tilt boundary", "r²SCAN": 0.52, "PBEsol": 0.61, "RPBE": 0.49}, {"member": "Σ5 (210)[001] symmetric tilt boundary"}]}, {"quantity": "segregation energy of the lowest state, in eV (negative where it's bound)", "methods_and_checks": ["r²SCAN forms and saddles in the DFT code, from a learned potential's search, with the other methods as single points on those structures, scaled to their own lattices. They're at 0 K, with one defect in a small periodic cell. Each activation energy counts from the lowest state in its own cell, so a boundary that binds the mover can have a higher one than the crystal and still carry more. H, B, C, N and O were made to travel only as interstitials. This sort missed its lab check, of activation energies in metals. Differences between guests in one metal were off by 0.41 eV, or 148% of their measured size. Differences between metals' self-diffusion were off by 0.50 eV, or 54% of their measured size. Most guests' measurements are of the triple product, which includes segregation, and were compared with the route's top over the guest in the perfect crystal. The median of three of our higher-energy boundaries stood for a polycrystal. Each was taken in its easiest direction, though a real polycrystal needs the harder ones too."], "members": [{"member": "Σ11 (113)[1-10] symmetric tilt boundary", "r²SCAN": -0.52, "PBEsol": -0.64}, {"member": "Σ5 (310)[001] symmetric tilt boundary", "r²SCAN": -0.66, "PBEsol": -0.78, "RPBE": -0.48}, {"member": "Σ5 (210)[001] symmetric tilt boundary", "r²SCAN": -0.53, "PBEsol": -0.67, "RPBE": -0.33}]}, {"quantity": "activation energy in the easiest direction less the perfect crystal's, in eV", "methods_and_checks": ["r²SCAN forms and saddles in the DFT code, from a learned potential's search, with the other methods as single points on those structures, scaled to their own lattices. They're at 0 K, with one defect in a small periodic cell. Each activation energy counts from the lowest state in its own cell, so a boundary that binds the mover can have a higher one than the crystal and still carry more. H, B, C, N and O were made to travel only as interstitials. This sort missed its lab check, of activation energies in metals. Differences between guests in one metal were off by 0.41 eV, or 148% of their measured size. Differences between metals' self-diffusion were off by 0.50 eV, or 54% of their measured size. Most guests' measurements are of the triple product, which includes segregation, and were compared with the route's top over the guest in the perfect crystal. The median of three of our higher-energy boundaries stood for a polycrystal. Each was taken in its easiest direction, though a real polycrystal needs the harder ones too."], "members": [{"member": "Σ11 (113)[1-10] symmetric tilt boundary", "r²SCAN": 0.13, "PBEsol": 0.19, "RPBE": 0.04}, {"member": "Σ5 (310)[001] symmetric tilt boundary", "r²SCAN": -0.36, "PBEsol": -0.38, "RPBE": -0.33}, {"member": "Σ5 (210)[001] symmetric tilt boundary"}]}, {"quantity": "activation energy of that mover's dilute flux in the easiest direction less the perfect crystal's, in eV (with the segregation energy counted)", "methods_and_checks": ["r²SCAN forms and saddles in the DFT code, from a learned potential's search, with the other methods as single points on those structures, scaled to their own lattices. They're at 0 K, with one defect in a small periodic cell. Each activation energy counts from the lowest state in its own cell, so a boundary that binds the mover can have a higher one than the crystal and still carry more. H, B, C, N and O were made to travel only as interstitials. This sort missed its lab check, of activation energies in metals. Differences between guests in one metal were off by 0.41 eV, or 148% of their measured size. Differences between metals' self-diffusion were off by 0.50 eV, or 54% of their measured size. Most guests' measurements are of the triple product, which includes segregation, and were compared with the route's top over the guest in the perfect crystal. The median of three of our higher-energy boundaries stood for a polycrystal. Each was taken in its easiest direction, though a real polycrystal needs the harder ones too."], "members": [{"member": "Σ11 (113)[1-10] symmetric tilt boundary", "r²SCAN": -0.39, "PBEsol": -0.45, "RPBE": -0.33}, {"member": "Σ5 (310)[001] symmetric tilt boundary", "r²SCAN": -1.02, "PBEsol": -1.16, "RPBE": -0.81}, {"member": "Σ5 (210)[001] symmetric tilt boundary", "r²SCAN": -1.04, "PBEsol": -1.24, "RPBE": -0.84}], "agreement": {"margin": 0.05, "all methods": {"on_each_member's_sign": {"agree": 3, "disagree": 0}, "on_each_pair's_order": {"agree": 2, "disagree": 0, "too_close_to_tell": 1}}, "PBEsol against r²SCAN": {"on_each_member's_sign": {"agree": 3, "disagree": 0}, "on_each_pair's_order": {"agree": 2, "disagree": 0, "too_close_to_tell": 1}, "mean_difference": -0.133, "mean_absolute_difference_as_percent_of_the_mean_size": 16.3, "mean_absolute_difference_in_changes_between_members_as_percent_of_their_mean_size": 21.5}, "RPBE against r²SCAN": {"on_each_member's_sign": {"agree": 3, "disagree": 0}, "on_each_pair's_order": {"agree": 2, "disagree": 0, "too_close_to_tell": 1}, "mean_difference": 0.157, "mean_absolute_difference_as_percent_of_the_mean_size": 19.2, "mean_absolute_difference_in_changes_between_members_as_percent_of_their_mean_size": 23.1}}}]}